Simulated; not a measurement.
{"formula": "AgAsOF4", "space_group": "P2_1/c", "property": "Bader charges", "method": {"name": "r²SCAN, with Bader's analysis of the density", "program": "our DFT code", "known_error": "In our tests on over 100 crystals, our DFT code's and VASP's mean charges of an element differed by 0.01 e in the median, and by about 0.3 e at most, in perchlorates, where our DFT code's match a calculation with all the electrons."}, "notes": ["A Bader charge is not an oxidation state: in a salt it's usually smaller, and in an alloy it also counts how the atoms share the space.", "Our own script averages the atoms' charges, and gives any maximum of the density on a bond between two like atoms of a non-metal or metalloid to those atoms.", "The remaining notes are on the crystal's structure and ground state.", "r²SCAN puts Cu's and Ag's filled d levels too high, so such a compound's gap is typically 1 to 2 eV too narrow, and can close."], "structure": {"cell": {"a": 4.94, "b": 6.073, "c": 12.44, "beta": 102.05}, "sites": [["Ag", "4e", 0.121, 0.1441, 0.1387], ["As", "4e", 0.4553, 0.1316, 0.4097], ["O", "4e", 0.3458, 0.1105, 0.5393], ["F", "4e", 0.1716, 0.5262, 0.837], ["F", "4e", 0.2499, 0.1363, 0.8694], ["F", "4e", 0.2693, 0.6861, 0.5356], ["F", "4e", 0.423, 0.6345, 0.2121]], "relaxed_in": "r²SCAN", "starting_structure": "a guess, made by putting other elements into another crystal's structure, and relaxing or resizing it with learned potentials"}, "values": {"mean_charges_e": {"Ag": 0.86, "As": 3.11, "O": -1.16, "F": -0.7}, "mean_basin_volumes_Å3": {"Ag": 19.3, "As": 5.4, "O": 13.1, "F": 13.4}}, "ground_state": {"method": "r²SCAN", "program": "our DFT code", "energy_above_hull_meV_per_atom": 0, "magnetic_order": "none"}, "run_times": {"this_property": ["Our DFT code, r²SCAN single point with Bader charges (28 atoms, 112 k-points): 22 s on 16 vCPUs (AMD EPYC)."]}}